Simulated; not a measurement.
{"property": "local vibrational modes of a defect", "host": "bixbyite Y₂O₃", "formula": "Y2O3", "defect": "Ge on a site of Y paired with an interstitial H", "symbol": "Ge_Y–H_i", "charge": "0", "space_group_of_the_host": "Ia-3", "series": ["Local modes of an interstitial H paired with another defect, in bixbyite Y₂O₃", "Local modes of Ge_Y–H_i in bixbyite Y₂O₃, by charge", "Local modes of Ge_Y–H_i(0) across hosts"], "method": "Every value is calculated by DFT, and not measured, in the plane-wave PAW program VASP 6.6.1, and is in the meta-GGA r²SCAN unless it's under another method's name. The cell has 80 sites, on the lattice of r²SCAN in our DFT code, with one mean-value k-point, a cutoff of 500 eV and the PAW files Ge_d, H_GW, O_GW_new and Y_sv. Each run began with a rough one in PBEsol. The form and spin that it starts from were the lowest at this charge in HSE06, in a search of many sites, shapes and spins in our DFT code, on an earlier build, in which this charge is stable for some Fermi levels. That leaves out states whose carrier spreads into the host's bands. Such a search misses a lower form in about 4% of cases. r²SCAN relaxed that start, and moved the light atom (H#1) by ±0.02 Å along three axes. The other force constants began as the perfect supercell's in r²SCAN, with guessed springs for new bonds. Those that a local mode needs were then calculated, by further moves along it, until at least 95% of it lay along calculated moves. That analysis is by our own code. To compare methods, the screened hybrid HSE06 and the GGAs PBEsol and RPBE were each set to relax the defect in that cell, and to move it there along the highest of those modes, up to three (only the highest of a degenerate set), allowing for a small change in their shape. All keep that one lattice. Each method's own would change its values. A stretch's anharmonic levels solve Schrödinger's equation on r²SCAN's curve along that mode alone. That leaves out its coupling to bends, rotation and the neighbours' own motion, which matters most for H between two atoms or in a strong hydrogen bond. There is no dispersion term, spin–orbit coupling, temperature or zero-point expansion of the lattice.", "lab_check": "For modes of H, r²SCAN passed a check against 43 measured lines, mostly stretches, in Si, Ge, III–V and II–VI compounds and oxides. Taking the anharmonic fundamental where one is given, it was 3.3% off on average and 12% at worst, and its changes between defects in one host were 15% off, with the right sign in all 61 that were over 3%. Ten of those stretches have only a harmonic value, which was 5% too high on average. With the same anharmonic shifts, HSE06 was about 4% off (mostly too high), PBEsol 6% (mostly too low) and RPBE 3%. Over both H and heavier atoms, 45 isotope shifts were 4.6% off. Most of the measured lines were read in abstracts, reviews and tables, and no mode in a gap of the host's bands was among them.", "known_error": "In 95 defects in oxides, nitrides and other crystals with wide gaps, a cell of about twice this size changed local modes by 0.5% on average and 2.6% at most, but for one that relaxed otherwise. A 2×2×2 k-mesh changed those of about 120 defects by 0.2% on average and 3% at most. Harder PAW files at 950 eV changed 115 defects' modes by 0.5% on average and 7% at most. Moving every atom changed three defects' by at most 0.2%. A mode near a band's edge can count as local in one cell and not in another, and one can be missed if it's weakly localised, above all in a gap, or if it lies mostly on a displaced neighbour. Under 1,000 cm⁻¹ HSE06's values, which come from its forces, are now and then rough. ", "definitions": "A local mode here lies outside the perfect crystal's phonon bands (over 1% above their top, or in a gap and 2.5% clear of them), and has at least 30% of its kinetic energy on the light atoms and their neighbours. The defect's other atoms may have modes of their own, which are given apart, and only where they were calculated and lie over 2% above the bands. The point group is that of the atoms within about 3 Å of the defect, to 0.05 Å. Modes that it makes degenerate are given as one, at their mean, since the cell's shape and its k-points can split them, and can lower the point group too. Wavenumbers are harmonic unless they're called anharmonic, and are for each element's commonest isotope. Whether a mode shows in infrared absorption or Raman scattering isn't calculated. A light atom's force constants and own wavenumbers are with every other atom held, along its three principal axes, and aren't lines of a spectrum. Its quartiles are those of the wavenumbers among which its kinetic energy along that axis is shared once all atoms move. Inside the host's bands these are rough, since they rest mostly on the perfect crystal's force constants, and are no sharp lines. A small v is a vacancy.", "structure_in_r²SCAN": {"shape": "One Ge lies 0.49 Å from a 6-fold site of Y, with 3 O at 1.88 to 2.00 Å and 1 H at 1.98 Å. One H lies between the sites, with 1 O at 1.00 Å. Those two atoms are 1.98 Å apart.", "point_group": "C1", "atoms_Å": {"H#1": "0.000 0.000 0.000", "O#2": "-0.610 0.572 0.555", "Y#3": "0.973 2.080 1.175", "Y#4": "-1.806 1.687 -1.179", "Ge#5": "0.995 -1.106 -1.304"}, "largest_force_left_eV/Å": 0.006}, "electrons_in_r²SCAN": {"net_spin_μB": 0, "least_gap_within_one_spin_at_the_k_point_eV": 3.64, "energies_of_other_net_spins_above_it_unrelaxed_eV": {"2 μB": 3.3}}, "top_of_the_host's_phonon_bands_in_r²SCAN": "619 cm⁻¹, from the force constants of a perfect cell of 160 sites. Those lack the long-range field of the longest longitudinal optical waves, which may lie higher, or in a gap. Without that field a gap among the optical bands can also close, and a mode in it then isn't listed.", "local_modes": [{"r²SCAN_wavenumber_cm⁻¹": 2945, "degeneracy": 1, "lies": "376% above the host's phonon bands", "motion": "It mainly stretches O#2–H#1.", "shares_of_its_kinetic_energy": {"H#1": 0.94, "O#2": 0.06}, "moves_for_a_longest_of_1": {"H#1": "0.61 -0.59 -0.52", "O#2": "-0.04 0.04 0.03"}, "changes_of_bonds_with_those_moves": {"H#1–O#2": 1.06, "H#1–Y#3": 0.49, "H#1–Y#4": 0.54}, "direction_of_H#1's_move": "4° from a ⟨111⟩ direction", "isotopes_in_r²SCAN": [{"change": "D in place of H at H#1", "wavenumber_cm⁻¹": 2144, "shift_cm⁻¹": -801.3, "ratio_of_H's_to_D's": 1.374}, {"change": "¹⁸O in place of ¹⁶O at O#2", "wavenumber_cm⁻¹": 2936, "shift_cm⁻¹": -9.4}], "anharmonic_in_r²SCAN": {"fundamental_cm⁻¹": "not given, as the stretch pulls on the neighbours too hard for one coordinate to describe it, which makes its harmonic value rough too", "change_in_O#2–H#1_in_Å_and_energy_in_eV": ["-0.279 2.910", "-0.140 0.453", "0.000 0.000", "0.140 0.196", "0.279 0.529", "0.419 0.853", "0.559 1.221"]}, "by_method_cm⁻¹": {"r²SCAN": 2945, "HSE06": 3139, "PBEsol": 2911, "RPBE": 2991}, "methods'_range_as_%_of_their_mean": 7.6}, {"r²SCAN_wavenumber_cm⁻¹": 894, "degeneracy": 1, "lies": "44% above the host's phonon bands", "motion": "H#1 moves across its bond to O#2: a bend, or wag.", "shares_of_its_kinetic_energy": {"H#1": 0.96, "O#2": 0.03}, "moves_for_a_longest_of_1": {"H#1": "-0.77 -0.59 -0.25"}, "changes_of_bonds_with_those_moves": {"H#1–Y#3": 0.89, "H#1–Y#4": -0.25}, "direction_of_H#1's_move": "16° from a ⟨110⟩ direction", "isotopes_in_r²SCAN": [{"change": "D in place of H at H#1", "wavenumber_cm⁻¹": 652, "shift_cm⁻¹": -241.1, "ratio_of_H's_to_D's": 1.37}, {"change": "¹⁸O in place of ¹⁶O at O#2", "wavenumber_cm⁻¹": 892, "shift_cm⁻¹": -1.4}], "by_method_cm⁻¹": {"r²SCAN": 894, "HSE06": 909, "PBEsol": 846, "RPBE": 849}, "methods'_range_as_%_of_their_mean": 7.2}, {"r²SCAN_wavenumber_cm⁻¹": 748, "degeneracy": 1, "lies": "21% above the host's phonon bands", "motion": "H#1 moves across its bond to O#2: a bend, or wag.", "shares_of_its_kinetic_energy": {"H#1": 0.9, "O#2": 0.06}, "moves_for_a_longest_of_1": {"H#1": "0.18 -0.57 0.80", "O#2": "0.01 0.02 -0.06"}, "changes_of_bonds_with_those_moves": {"H#1–Y#4": 0.82}, "direction_of_H#1's_move": "14° from a ⟨110⟩ direction", "isotopes_in_r²SCAN": [{"change": "D in place of H at H#1", "no_value": "It then mixes with other modes, or no longer counts as local."}, {"change": "¹⁸O in place of ¹⁶O at O#2", "wavenumber_cm⁻¹": 746, "shift_cm⁻¹": -2.5}], "by_method_cm⁻¹": {"r²SCAN": 748, "HSE06": 763, "PBEsol": 704, "RPBE": 701}, "methods'_range_as_%_of_their_mean": 8.5}], "light_atoms_in_r²SCAN": [{"atom": "H#1", "neighbours_Å": {"O#2": 1.003, "Y#3": 2.58, "Y#4": 2.738}, "principal_axes": [{"axis": "-0.61 0.59 0.52", "force_constant_eV/Å²": 30.3, "own_wavenumber_cm⁻¹": 2860, "quartiles_cm⁻¹": [2950, 2950, 2950]}, {"axis": "0.78 0.58 0.25", "force_constant_eV/Å²": 2.87, "own_wavenumber_cm⁻¹": 880, "quartiles_cm⁻¹": [890, 890, 890]}, {"axis": "0.15 -0.56 0.81", "force_constant_eV/Å²": 1.93, "own_wavenumber_cm⁻¹": 722, "quartiles_cm⁻¹": [750, 750, 750]}], "harmonic_zero_point_energy_saved_by_D_meV": 79}], "bonds_by_method_Å": {"H#1–O#2": {"r²SCAN": 1.003, "HSE06": 0.992, "PBEsol": 1.014, "RPBE": 1.003}}, "host_crystal": {"primitive_cell_Å": ["5.3045 5.3045 5.3045", "5.3045 -5.3045 -5.3045", "-5.3045 5.3045 -5.3045"], "supercell_matrices": {"80 sites": [[1, 0, 1], [0, 1, 1], [-1, -1, 0]]}}, "run_times": ["r²SCAN relaxation, force constants and local modes, in VASP, in the small cell (81 atoms): 3,549 s on 16 vCPUs (AMD EPYC).", "HSE06 relaxation and displacements, in VASP, in the small cell (81 atoms): 2,933 s on 32 vCPUs (Intel Xeon).", "PBEsol relaxation and displacements, in VASP, in the small cell (81 atoms): 758 s on 16 vCPUs (Intel Xeon).", "RPBE relaxation and displacements, in VASP, in the small cell (81 atoms): 949 s on 16 vCPUs (AMD EPYC).", "r²SCAN single point at another spin, in VASP, in the small cell (81 atoms): 240 s on 16 vCPUs (AMD EPYC)."]}